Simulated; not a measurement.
{"formula": "K2HgPo", "space_group": "Fm-3m", "property": "band gap", "method": {"name": "HSE06, without phonons or spin–orbit coupling, but for the values that name the coupling", "program": "dft", "known_error": "We have no test against measurement on compounds of Po or At, and in our tests on 56 of Tl, Pb or Bi, HSE06 without spin–orbit coupling missed the measured gap by 0.5 eV on average, and was usually too wide."}, "notes": ["The change that spin–orbit coupling makes to the gap is from HSE06 made self-consistent with it.", "In our tests on 16 gaps under 4 eV, HSE06 with the coupling was 0.2 eV narrower than measured on average, and it can be 1 eV narrower in an ionic crystal.", "The remaining notes are on the crystal's structure and ground state.", "Nearly all the compounds of Po from which the hull is built are copies of like elements' compounds, so a missing competing phase is likelier than usual."], "values": {"band_gap_eV": 2.01, "gap_type": "direct", "valence_top_at": "L", "conduction_bottom_at": "L", "least_direct_gap_eV": 2.01, "band_gap_with_spin_orbit_eV": 1.46, "least_direct_gap_with_spin_orbit_eV": 1.46}, "structure": {"cell": {"a": 8.321}, "sites": [["K", "8c", 0.25, 0.25, 0.25], ["Hg", "4a", 0, 0, 0], ["Po", "4b", 0.5, 0.5, 0.5]], "relaxed_in": "r²SCAN+rVV10", "starting_structure": "a guess, made by putting other elements into another crystal's structure, with its cell estimated from like compounds, by learned potentials and a fit to DFT's volumes"}, "ground_state": {"method": "r²SCAN+rVV10", "program": "dft", "energy_above_hull_meV_per_atom": 0, "band_gap_eV": 1.85, "band_gap_with_spin_orbit_eV": 1.3, "magnetic_order": "none"}, "run_times": {"this_property": ["HSE06 single point (4 atoms, 4×4×4 k-mesh): 9 s on 16 vCPUs (Intel Xeon).", "HSE06 single point with band energies (4 atoms, 3×3×3 k-mesh, bands at 1 k-point): 6 s on 16 vCPUs (Intel Xeon).", "HSE06+SOC single point with band energies (4 atoms, 3×3×3 k-mesh, bands at 1 k-point): 35 s on 16 vCPUs (Intel Xeon).", "Together these used 13 vCPU-minutes."]}}